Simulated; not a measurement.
{"property": "nucleation of a metal on a surface: a small cluster, flat against heaped", "metal": "Ag", "atoms": 6, "substrate": "TiN(111), with a full layer of F in the places of the next N", "series": ["Ag clusters on TiN(111), with a full layer of F in the places of the next N, by the number of atoms", "Clusters of 6 atoms on TiN(111), with a full layer of F in the places of the next N, by the metal", "Clusters of 6 Ag atoms, by the substrate"], "slab": "The slab was cut from the bulk crystal, with 7 atomic layers, of which 4 are Ti. The lowest 3 are held at the bulk's places. A held layer of O covers its back. Its cell has 108 atoms. The full, ordered layer is an idealised ending.", "method": "Plane-wave PAW DFT, with a dipole correction, a 3×3 k-mesh and 0.15 eV of Gaussian smearing, from which the energies are extrapolated to none. r²SCAN+rVV10 (cutoff 570 eV) chose the structures. RPBE (510 eV) and PBEsol (510 eV) relaxed those again wherever they give a value, with no wider search. All are on r²SCAN+rVV10's lattice. In the DFT code each final energy had a search for lower electronic states with collinear spins, which doesn't try every magnetic order. There is no spin–orbit, zero-point or thermal term, and no vibrations were calculated. The free atom is in each method's lowest state, which needn't be the real atom's.", "search": "The learned potentials PET-MAD-S v1.6.0 and PET-OMat-S v1.0.0 (with D3) and a third one relaxed 490 random, grown and altered starts, and any that split or came within 4.3 Å of its periodic image was dropped. r²SCAN+rVV10 at 450 eV on a 2×2 k-mesh shifted off Γ began to relax 20 of their low structures, and went on with 8, of which 4 had the full settings. A potential also chose some of the relaxations' steps, but every structure here ends on DFT's own forces (at most 0.06 eV/Å, or 0.08 in the other relaxed methods).", "definitions": "A cluster is heaped if an atom sits on top of others, or stands over 1.2 Å above one and clearly further from the slab, so an upright one counts. Any other is called flat, and can be tilted, puckered or even three-dimensional. Either may be a saddle. One under which a bond of the slab has parted counts apart, as reacted. Reactions, alloying and defects weren't searched for. But for their difference, the energies are of the lower of flat and heaped, and a positive binding is a gain.", "known_errors": "This method missed our own marks against measurements. In r²SCAN+rVV10, dimers' binding on metals had a median error of 47% (0.09 eV; always guessing the measured median gives 34%), too strong in 6 of 14, with the right sign in 10 of 11 changes over 0.1 eV. Lone atoms' binding, nearly all on metals, had a median error of 26% (0.53 eV; always guessing the measured median gives 15%), too strong in 21 of 26, with the right sign in 48 of 62 changes over 0.1 eV. Whether the flat cluster of six is the lower gave the observed wetting in 50 of 59 pairs, and wrongly said 'wets' in 9 and 'does not wet' in 0, while guessing that metals alone are wetted gets 50. No nitride, silica or passivated face was among these. A search of twice the effort from another seed, on 25 random pairs of this sort, ended over 0.1 eV lower for 8 of 129 structures and as much higher for 1 (by at most 1.2 eV, or 11% of that one's binding against free atoms). It found 6 forms that the first hadn't, and missed 3. With a denser mesh (and a metal one layer thicker) or a wider sheet, the binding per atom of 12 clusters of four against free atoms moved by at most 0.09 eV (2%). Heaped less flat moved by at most 0.11 eV (10% of its mean size), but for one case whose new search missed the lowest heap, by 2.0 eV.", "doubts": ["Some of these results are doubtful; see the notes after them."], "energies_eV": {"heaped less flat, for the whole cluster (positive if flat is lower)": {"r²SCAN+rVV10": 0.13, "RPBE": 0.28, "PBEsol": 0.15}, "binding per atom, against lone adatoms": {"r²SCAN+rVV10": 1.52, "RPBE": 1.21, "PBEsol": 1.63}, "binding of the last atom, against a lone adatom": {"r²SCAN+rVV10": 2.41, "RPBE": 1.97, "PBEsol": 2.52}, "energy per atom over the bulk metal": {"r²SCAN+rVV10": 1.43, "RPBE": 0.79, "PBEsol": 1.42}, "binding per atom, against free atoms": {"r²SCAN+rVV10": 1.74, "RPBE": 1.23, "PBEsol": 1.67}, "binding against two clusters, of 4 and 2 atoms": {"r²SCAN+rVV10": 2.55, "RPBE": 1.82, "PBEsol": 2.41}, "binding against two clusters, of 3 and 3 atoms": {"r²SCAN+rVV10": 3.02, "RPBE": 2.53, "PBEsol": 3.1}}, "agreement_on_the_sign": {"heaped less flat, for the whole cluster (positive if flat is lower)": "all 3 methods agree", "binding per atom, against lone adatoms": "all 3 methods agree"}, "structures_in_r²SCAN+rVV10": {"surface_cell_ang": [[10.35, 0.0], [-5.17, 8.96]], "flat": {"shape": "planar", "raised_atoms": 0, "distances_between_neighbours_ang": [2.65, 2.66, 2.66, 2.66, 2.67, 2.67, 2.74, 2.74, 2.74], "each_atom's_nearest_in_the_slab_ang": ["F 3.14, F 3.59", "F 3.20, F 3.21, F 3.64", "F 3.18, F 3.47, F 3.63", "F 3.09", "F 3.21", "F 3.03, F 3.27"], "heights_over_the_clean_slab's_highest_atom_but_H_ang": [2.92, 2.81, 2.9, 2.92, 2.78, 2.72], "largest_move_of_a_slab_atom_but_H_ang": 0.03, "bader_charge_e": 0.19, "atoms'_Hirshfeld_moments_muB": [0.0, 0.0, 0.0, 0.0, 0.0, 0.0], "moment_of_the_cell_muB": 0.0, "work_function_eV": 4.54, "binding_within_the_cluster_lifted_off_and_frozen_eV": 9.45, "binding_of_that_frozen_cluster_to_the_slab_eV": 0.99, "distance_to_its_periodic_image_ang": 5.1, "atoms_from_its_middle_ang": ["Ag -1.47 -0.58 0.08", "Ag -2.42 1.90 -0.03", "Ag 0.23 1.57 0.06", "Ag 1.24 -0.98 0.08", "Ag -0.43 -3.04 -0.07", "Ag 2.85 1.13 -0.12"], "nearest_slab_atoms_ang": ["F 4.17 1.41 -2.83", "F 1.57 -0.10 -2.87", "F -1.02 -1.57 -2.87", "F -1.00 1.41 -2.87", "F -3.60 2.90 -2.83", "F -1.01 -4.57 -2.83", "F 1.58 -3.08 -2.84", "F 1.58 2.91 -2.84"]}, "heaped": {"shape": "three-dimensional", "raised_atoms": 1, "distances_between_neighbours_ang": [2.66, 2.66, 2.66, 2.66, 2.66, 2.76, 2.76, 2.76, 2.76, 2.76], "each_atom's_nearest_in_the_slab_ang": ["F 3.03, F 3.18", "F 2.85", "F 2.80", "F 2.82", "F 2.92, F 3.33", "F 3.97"], "heights_over_the_clean_slab's_highest_atom_but_H_ang": [2.69, 2.71, 2.75, 2.74, 2.69, 3.96], "largest_move_of_a_slab_atom_but_H_ang": 0.02, "bader_charge_e": 0.22, "atoms'_Hirshfeld_moments_muB": [0.0, 0.0, 0.0, 0.0, 0.0, 0.0], "moment_of_the_cell_muB": 0.0, "work_function_eV": 4.62, "binding_within_the_cluster_lifted_off_and_frozen_eV": 9.31, "binding_of_that_frozen_cluster_to_the_slab_eV": 1.0, "distance_to_its_periodic_image_ang": 5.9, "atoms_from_its_middle_ang": ["Ag 1.30 -1.96 -0.23", "Ag 2.26 0.64 -0.22", "Ag 0.10 2.35 -0.17", "Ag -2.20 0.82 -0.19", "Ag -1.46 -1.84 -0.23", "Ag 0.00 -0.02 1.04"], "nearest_slab_atoms_ang": ["F 0.05 2.90 -2.92", "F -2.56 1.39 -2.93", "F 2.65 1.39 -2.93", "F -2.55 -1.61 -2.94", "F 2.64 -1.61 -2.93", "F 0.05 -3.10 -2.92"]}}, "lone_adatom": {"binding_against_the_free_atom_eV": {"r²SCAN+rVV10": 0.22, "RPBE": 0.02, "PBEsol": 0.04}, "in_r²SCAN+rVV10": {"each_atom's_nearest_in_the_slab_ang": ["F 2.99, F 3.00, F 3.04"], "heights_over_the_clean_slab's_highest_atom_but_H_ang": [2.47], "largest_move_of_a_slab_atom_but_H_ang": 0.01, "bader_charge_e": 0.08, "atoms'_Hirshfeld_moments_muB": [0.8], "moment_of_the_cell_muB": 1.0, "work_function_eV": 4.46}}, "free_atom's_unpaired_electrons": {"r²SCAN+rVV10": 1.0, "RPBE": 1.0, "PBEsol": 1.0}, "bulk_metal_cohesive_energy_eV": {"r²SCAN+rVV10": 3.17, "RPBE": 2.02, "PBEsol": 3.09}, "clean_slab_in_r²SCAN+rVV10": {"work_function_eV": 4.28}, "other_runs": "Those of the lone adatom, the clean slab and the other references are in this pair's record of two atoms, and each smaller cluster's in its own.", "notes_on_the_results": {"doubts": ["With 4, 5 and 6 Ag a learned potential gave a lower structure that came too near its periodic image, such as an endless chain, so a larger cell may hold a lower and longer shape.", "The program questioned the state or energy of the flat cluster of 5 in RPBE (unconfirmed_state) and the flat cluster of 5 in PBEsol (unconfirmed_state)."]}, "run_times": ["relaxations with a learned potential, and not DFT, 5 runs (114 atoms): 1 to 27 s each on one shared H100.", "search for a cluster's structures on the learned potential PET-MAD-S v1.6.0 (114 atoms): 621 s on 8 vCPUs (AMD EPYC).", "search for a cluster's structures on the learned potential PET-OMat-S v1.0.0 (114 atoms): 610 s on 8 vCPUs (AMD EPYC).", "r²SCAN+rVV10 points of a first look at a cluster, in the DFT code, 7 runs (114 atoms): 99 to 276 s each on 8 vCPUs (AMD EPYC, AMD EPYC 9755, Intel Xeon).", "r²SCAN+rVV10 points of a first look at a cluster (first steps chosen on PET-MAD-S v1.6.0, corrected to them), in the DFT code, 4 runs (114 atoms): 143 to 340 s each on 8 vCPUs (AMD EPYC, AMD EPYC 9755, Intel Xeon).", "r²SCAN+rVV10 points of a first look at a cluster (first steps chosen on PET-OMat-S v1.0.0, corrected to them), in the DFT code, 9 runs (114 atoms): 102 to 553 s each on 8 vCPUs (AMD EPYC, AMD EPYC 9755, Intel Xeon).", "r²SCAN+rVV10 points that relax a cluster (first steps chosen on PET-OMat-S v1.0.0, corrected to them), in the DFT code, 2 runs (114 atoms): 82 to 223 s each on 8 vCPUs (AMD EPYC).", "r²SCAN+rVV10 points that relax a cluster (first steps chosen on PET-MAD-S v1.6.0, corrected to them), in the DFT code (114 atoms): 354 s on 8 vCPUs (Intel Xeon).", "r²SCAN+rVV10 points that relax a cluster, with the search for lower states (first steps chosen on PET-OMat-S v1.0.0, corrected to them), in the DFT code (114 atoms): 1,146 s on 32 vCPUs (Intel Xeon).", "r²SCAN+rVV10 points that relax a cluster, with the search for lower states, in the DFT code, 2 runs (114 atoms): 531 to 1,141 s each on 32 vCPUs (AMD EPYC, Intel Xeon).", "r²SCAN+rVV10 points that relax a cluster, with the search for lower states (first steps chosen on PET-MAD-S v1.6.0, corrected to them), in the DFT code (114 atoms): 1,585 s on 32 vCPUs (Intel Xeon).", "RPBE points that relax a cluster, with the search for lower states (first steps chosen on PET-OMat-S v1.0.0, corrected to them), in the DFT code (114 atoms): 396 s on 32 vCPUs (AMD EPYC).", "PBEsol points that relax a cluster, with the search for lower states (first steps chosen on PET-OMat-S v1.0.0, corrected to them), in the DFT code (114 atoms): 337 s on 32 vCPUs (Intel Xeon).", "r²SCAN+rVV10 single points of a cluster lifted off its slab, with the search for lower states, in the DFT code, 2 runs (6 atoms): 35 to 92 s each on 8 vCPUs (AMD EPYC, Intel Xeon).", "RPBE points that relax a cluster, with the search for lower states (first steps chosen on PET-MAD-S v1.6.0, corrected to them), in the DFT code (114 atoms): 2,867 s on 32 vCPUs (Intel Xeon).", "PBEsol points that relax a cluster, with the search for lower states (first steps chosen on PET-MAD-S v1.6.0, corrected to them), in the DFT code (114 atoms): 441 s on 32 vCPUs (Intel Xeon)."]}